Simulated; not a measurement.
{"film": "amorphous Ga–Zn oxide (Ga:Zn = 1:5)", "defect": "an oxygen vacancy", "series": "Oxygen vacancies in amorphous Ga–Zn oxide (Ga:Zn = 1:5), from site to site", "method": "Plane-wave PAW DFT in our DFT code, at the one k-point (¼, ¼, ¼) and at the film's own fixed lattice. r²SCAN found the structures, with the middle of a smooth cutoff at 330 eV in the searches and then at 540 eV. HSE06, DD-PBE0 and HISS are single points at those structures, at 510 eV. DD-PBE0 has 1/ε∞ = 0.288 of exact exchange, by the film's calculated ε∞, and HISS is a double range-separated hybrid. An even number of electrons was relaxed without spin, and then tested for a lower magnetic state in r²SCAN, but in the hybrids only at saddles with a narrow gap. \"HSE06, relaxed\" is no single point, but has each structure converged again in HSE06. At each charge DFT relaxed starting structures about the site, and for a full shell that stayed there a learned potential proposed more. The lowest form at the site was taken, which needn't be the lowest in the cell. Where hops were searched, it then settled, step by step, into any lower minimum that it reaches with its electrons kept, either over less than 0.2 eV or, if that minimum is no hop away, by a way no higher than its lowest hop. Values are for the settled form unless they say otherwise. A vacancy lies at that O site of the perfect film which is left over when all O are matched to those by the least movement, so it can move while trapped electrons stay on some of the same metals. An ionised one often settles at another site, and its main level then includes that move. Annealing, which wasn't done, would let an ionised one find lower sites and the glass close up further about it, and so raise its levels. A hop moves an O or H by over 1.5 Å to another site, or changes what an H is bonded to. It keeps any trapped electrons at every minimum and saddle on its way, and in r²SCAN has a barrier back of at least 0.15 eV. Its barrier is r²SCAN's highest saddle over the start, with no zero-point energy or correction for images. Where it has several, those within 0.1 eV of that one were tested too, and some lower ones, as where its prefactor is large. Its rate adds the waiting time over any of them that lengthens the wait by a quarter or more in some method. An untested one may still be the slowest. A rate is along that one way, and counts no time in any minimum but the start. A hop's end may fall further. A single hop may be undone, so these aren't the activation energies of diffusion. Climbing-image nudged elastic bands (NEBs) ran towards the likeliest neighbouring minima. A saddle was sought at each hump, and any that converged was relaxed down both sides, until saddles, or NEBs with no hump, joined the two ends, or a few rounds had run. The lowest hops found are given, with each sort of end in turn. Rates are from harmonic transition-state theory with quantum modes and no thermal expansion, times Skodje and Truhlar's tunnelling factor for a parabolic barrier. A prefactor is one saddle's rate divided by exp(−barrier/kT), so it includes the zero-point energy, which the barrier leaves out. Every method's rate has r²SCAN's prefactor, in which any other mode within 15 cm⁻¹ of zero counts as 15. The modes are the whole cell's, at the lower cutoff. Structures and charges are r²SCAN's. In, Ga and Zn count as bonded to O within 2.65, 2.35 and 2.5 Å, and to H within 2.45, 2.2 and 2.25. A bond to O is broken or made if it passes that by 0.15 Å on both sides. Coordinates are in Å from the O, the vacant site, the H or the middle of two H.", "film's_making": "The film is modelled by 7 cubic, periodic and stoichiometric cells of 150 atoms, with no surface and no hydrogen of their own. A learned potential cooled each from a melt, at 30 K/ps from 1,900 to 700 K, at no pressure. Most compositions were cooled more slowly, but those like this one then tend to crystallise. 1 more of this film's cells was dropped for beginning to crystallise. r²SCAN relaxed the cells to zero pressure, though a cube keeps a shear stress of about 1 GPa, and aged them: it put a vacancy (neutral, and +2) or a proton at each O, or a hydride beside each metal atom, relaxed, undid that and relaxed again, and kept any form that was over 0.04 eV lower with no O–O or metal–metal bond. A wider search can still find lower ones. A sputtered or ALD film isn't made so, and its structure may differ.", "known_errors": "At 34 sites r²SCAN's search was repeated with twice the effort and another seed. Of their 50 lowest barriers, 37 stayed within 0.05 eV. The rest moved by a median of 24%, and three several-fold, mostly as the defect began in another form. At the full cutoff and with opposite finite differences, 12 hops' r²SCAN prefactors moved by 0.08 of a decade (root mean square; 20%), but the harmonic approximation itself wasn't tested. Converged again in cells eight times as large, in r²SCAN at the lower cutoff, 61 barriers moved by 0.10 eV (root mean square; 12% of their mean), and most where the defect rearranges the film widely. Nine more had saddles whose filled level lay over r²SCAN's conduction edge or within 0.3 eV of it, and at least four of those ionised. Even with their electrons kept at the defect, the nine fell by 25% on average (17% in HSE06 at those structures), and two by over 75%. At the same structures, 31 r²SCAN barriers differed in VASP by 0.05 eV (root mean square; 6%). Against the RPA at the same structures, 36 barriers of defects with H were on average 12% lower in r²SCAN, and 7 to 8% in HSE06 and DD-PBE0, while HISS's scattered by 12%. For 24 of bare vacancies, the root mean square difference was 5% in HSE06 and DD-PBE0, 10% in r²SCAN and 14% in HISS. ", "lab_check": "We found no measured barrier or rate that is known to be this defect's, so these values are unchecked. Models of films' anneals and transistors' drift that were built on like calculations have missed their tests against measurements.", "cell": {"atoms": "Ga12 Zn60 O78", "side_Å": 12.41, "film's_density_g/cm³": 5.27}, "site": "cell 3, site 119 (GaZn2), an O that was chosen at random, apart from its cell's others", "charges": [{"charge": "+2", "start": {"vacant_O_site_in_the_perfect_film": {"its_metals_(and_how_many_O_each_has)": "Ga at 1.80 Å (4 O), Zn at 1.89 Å (4 O), Zn at 1.98 Å (4 O)", "Bader_charge_e": -1.3, "electron's_potential_energy_over_the_mean_at_O_eV": 0.46}}, "search": "9 relaxations at neighbouring places, 26 NEBs and 23 saddles", "hops": [{"hop": "the vacancy moves", "saddles_on_the_way": 1, "film's_change": {"furthest_move": "O by 1.55 Å", "move_over_0.5_Å": "2 O and 1 Zn", "bonds_broken": "2 Zn–O", "bonds_made": "2 Zn–O"}, "saddle": {"its_unstable_mode_moves_most": "O", "moving_O's_metals": "Ga at 1.79 Å (4 O), Zn at 1.80 Å (3 O)", "atoms_within_3.5_Å_of_the_moving_O_xyz": "O 0.00 0.00 0.00; Ga -1.02 0.43 1.41; Zn 1.33 -1.08 -0.56; Zn 1.60 2.00 0.82; O -2.56 -0.68 1.11; O -1.41 2.23 1.23; Zn -2.70 -1.15 -0.79; O 1.06 2.77 -0.74; O 2.44 -0.13 -1.95; Zn -0.86 3.08 -0.46; O -0.59 0.19 3.20", "imaginary_wavenumber_cm⁻¹": 135}, "end": {"metals_about_the_emptied_site": "GaZn3"}, "end_over_the_start_eV": {"r²SCAN": 0.47, "HSE06": 0.44, "DD-PBE0": 0.41, "HISS": 0.37, "HSE06, relaxed": 0.45}, "barrier_eV": {"r²SCAN": 0.66, "HSE06": 0.65, "DD-PBE0": 0.63, "HISS": 0.61, "HSE06, relaxed": 0.66}, "barrier's_range_across_methods": {"eV": 0.05, "percent_of_their_mean": 8}, "zero-point_change_eV": 0.02, "rates": {"100 °C": {"prefactor_THz": 1.9, "log10_of_the_rate_per_second": {"r²SCAN": 3.4, "HSE06": 3.4, "DD-PBE0": 3.7, "HISS": 4.1, "HSE06, relaxed": 3.3}, "range_in_decades": 0.7}, "250 °C": {"prefactor_THz": 2.2, "log10_of_the_rate_per_second": {"r²SCAN": 6.0, "HSE06": 6.0, "DD-PBE0": 6.2, "HISS": 6.5, "HSE06, relaxed": 6.0}, "range_in_decades": 0.5}, "400 °C": {"prefactor_THz": 2.3, "log10_of_the_rate_per_second": {"r²SCAN": 7.4, "HSE06": 7.5, "DD-PBE0": 7.6, "HISS": 7.8, "HSE06, relaxed": 7.4}, "range_in_decades": 0.4}}}, {"hop": "the vacancy moves", "saddles_on_the_way": 2, "at_the_highest": "a rearrangement on the way", "film's_change": {"furthest_move": "O by 2.16 Å", "move_over_0.5_Å": "6 O, 5 Zn and 2 Ga", "bonds_broken": "6 Zn–O", "bonds_made": "1 Ga–O and 7 Zn–O"}, "saddle": {"its_unstable_mode_moves_most": "O", "moving_O's_metals": "Ga at 1.77 Å (3 O), Zn at 2.00 Å (4 O), Zn at 2.04 Å (4 O)", "atoms_within_3.5_Å_of_the_moving_O_xyz": "O 0.00 0.00 0.00; Ga -1.19 0.60 -1.16; Zn 1.33 0.97 1.15; Zn 0.07 -1.74 1.06; O 1.83 -0.78 1.90; O -2.64 -0.49 -1.43; O -1.07 -2.91 0.08; O -1.48 2.37 -1.35; O 2.18 2.41 0.21; O 0.62 2.31 2.45; Zn 1.70 2.62 -1.50", "imaginary_wavenumber_cm⁻¹": 29}, "end": {"metals_about_the_emptied_site": "GaZn3"}, "end_over_the_start_eV": {"r²SCAN": -0.11, "HSE06": -0.16, "DD-PBE0": -0.1, "HISS": 0.14, "HSE06, relaxed": -0.15}, "barrier_eV": {"r²SCAN": 0.7, "HSE06": 0.67, "DD-PBE0": 0.69, "HISS": 0.75, "HSE06, relaxed": 0.68}, "barrier's_range_across_methods": {"eV": 0.08, "percent_of_their_mean": 12}, "zero-point_change_eV": -0.02, "rates": {"100 °C": {"prefactor_THz": 3.0, "log10_of_the_rate_per_second": {"r²SCAN": 3.0, "HSE06": 3.4, "DD-PBE0": 3.1, "HISS": 2.3, "HSE06, relaxed": 3.3}, "range_in_decades": 1.1}, "250 °C": {"prefactor_THz": 2.9, "log10_of_the_rate_per_second": {"r²SCAN": 5.7, "HSE06": 6.0, "DD-PBE0": 5.8, "HISS": 5.2, "HSE06, relaxed": 5.9}, "range_in_decades": 0.8}, "400 °C": {"prefactor_THz": 2.8, "log10_of_the_rate_per_second": {"r²SCAN": 7.2, "HSE06": 7.4, "DD-PBE0": 7.3, "HISS": 6.8, "HSE06, relaxed": 7.4}, "range_in_decades": 0.6}}}, {"hop": "the vacancy moves", "saddles_on_the_way": 4, "film's_change": {"furthest_move": "O by 2.88 Å", "move_over_0.5_Å": "7 O and 5 Zn", "bonds_broken": "1 Ga–O and 8 Zn–O", "bonds_made": "1 Ga–O and 9 Zn–O"}, "saddle": {"its_unstable_mode_moves_most": "O", "moving_O's_metals": "Zn at 1.76 Å (2 O), Zn at 1.96 Å (4 O)", "atoms_within_3.5_Å_of_the_moving_O_xyz": "O 0.00 0.00 0.00; Zn -0.26 1.27 -1.19; Zn -0.43 0.06 1.91; Zn 2.16 1.20 0.79; Ga -2.85 0.05 0.04; Zn -0.59 -1.48 -2.38; O -2.39 -0.46 1.68; O 2.52 1.15 -1.14; O -0.79 1.91 2.40; O 0.51 -1.18 2.99; O 3.23 -0.40 1.26; O -0.91 2.37 -2.41", "imaginary_wavenumber_cm⁻¹": 200}, "end": {"metals_about_the_emptied_site": "Zn3"}, "end_over_the_start_eV": {"r²SCAN": -0.71, "HSE06": -0.82, "DD-PBE0": -0.83, "HISS": -0.82, "HSE06, relaxed": -0.81}, "barrier_eV": {"r²SCAN": 1.11, "HSE06": 1.21, "DD-PBE0": 1.25, "HISS": 1.39, "HSE06, relaxed": 1.21}, "barrier's_range_across_methods": {"eV": 0.28, "percent_of_their_mean": 23}, "zero-point_change_eV": -0.05, "rates": {"100 °C": {"prefactor_THz": 110.0, "log10_of_the_rate_per_second": {"r²SCAN": -1.0, "HSE06": -2.3, "DD-PBE0": -2.9, "HISS": -4.7, "HSE06, relaxed": -2.3}, "range_in_decades": 3.8}, "250 °C": {"prefactor_THz": 89.0, "log10_of_the_rate_per_second": {"r²SCAN": 3.3, "HSE06": 2.3, "DD-PBE0": 1.9, "HISS": 0.6, "HSE06, relaxed": 2.3}, "range_in_decades": 2.7}, "400 °C": {"prefactor_THz": 83.0, "log10_of_the_rate_per_second": {"r²SCAN": 5.6, "HSE06": 4.9, "DD-PBE0": 4.6, "HISS": 3.5, "HSE06, relaxed": 4.9}, "range_in_decades": 2.1}}}]}, {"charge": "0", "start": {"vacant_O_site_in_the_perfect_film": {"its_metals_(and_how_many_O_each_has)": "Ga at 1.80 Å (4 O), Zn at 1.89 Å (4 O), Zn at 1.98 Å (4 O)", "Bader_charge_e": -1.3, "electron's_potential_energy_over_the_mean_at_O_eV": 0.46}, "trapped_electrons": {"of_the_highest_filled_level": "Ga with 3 O has 22% (and gains 0.78 e), Zn with 3 O has 17% (and gains 0.38 e)", "closest_of_those_metals": "Ga–Zn at 2.60 Å, against 3.33 in the perfect film"}}, "search": "10 relaxations at neighbouring places, 10 NEBs and 11 saddles", "ionising": "It can give electrons to the conduction band. In r²SCAN the lowest such way found has its top 1.34 eV over the start. That is only an upper bound, and has no rate, since the band lies well over its true edge at this k-point.", "hops": [{"hop": "the vacancy moves", "saddles_on_the_way": 1, "film's_change": {"furthest_move": "O by 3.07 Å", "move_over_0.5_Å": "1 O and 2 Zn", "bonds_broken": "3 Zn–O", "bonds_made": "1 Ga–O and 1 Zn–O"}, "saddle": {"its_unstable_mode_moves_most": "O", "moving_O's_metals": "Zn at 1.81 Å (3 O), Zn at 1.91 Å (4 O), Ga at 2.15 Å (4 O)", "atoms_within_3.5_Å_of_the_moving_O_xyz": "O 0.00 0.00 0.00; Zn 0.58 1.24 -1.19; Zn -0.14 0.09 1.91; Ga -2.11 -0.18 -0.37; Zn -0.66 -1.42 -2.18; O -2.24 -0.37 1.53; Zn 2.75 1.16 0.72; O 2.59 1.19 -1.20; O -0.68 1.87 2.53; O 0.71 -1.23 2.94; O -2.83 1.63 -0.35; O -0.29 2.38 -2.38", "imaginary_wavenumber_cm⁻¹": 109}, "end": {"trapped_electrons": {"of_the_highest_filled_level": "Zn with 3 O has 15% (and gains 0.42 e), Zn with 3 O has 14% (and gains 0.37 e), Zn with 3 O has 14% (and gains 0.38 e)", "closest_of_those_metals": "Zn–Zn at 2.43 Å, against 2.86 in the perfect film"}, "metals_about_the_emptied_site": "Zn3"}, "end_over_the_start_eV": {"r²SCAN": -0.74, "HSE06": -0.77, "DD-PBE0": -0.81, "HISS": -0.91, "HSE06, relaxed": -0.77}, "barrier_eV": {"r²SCAN": 1.29, "HSE06": 1.39, "DD-PBE0": 1.43, "HISS": 1.5, "HSE06, relaxed": 1.42}, "barrier's_range_across_methods": {"eV": 0.21, "percent_of_their_mean": 15}, "zero-point_change_eV": 0.0, "rates": {"100 °C": {"prefactor_THz": 62.0, "log10_of_the_rate_per_second": {"HSE06": -5.0, "DD-PBE0": -5.6, "HISS": -6.5, "HSE06, relaxed": -5.4}, "range_in_decades": 1.5}, "250 °C": {"prefactor_THz": 69.0, "log10_of_the_rate_per_second": {"HSE06": 0.4, "DD-PBE0": 0.0, "HISS": -0.6, "HSE06, relaxed": 0.2}, "range_in_decades": 1.0}, "400 °C": {"prefactor_THz": 73.0, "log10_of_the_rate_per_second": {"HSE06": 3.4, "DD-PBE0": 3.1, "HISS": 2.6, "HSE06, relaxed": 3.2}, "range_in_decades": 0.8}}, "notes": ["At the saddle, in r²SCAN, the highest filled level lies over the conduction edge or within 0.3 eV of it, so in a larger cell the band may take its electrons."]}]}], "note_on_the_runs": "A run of rough relaxations has up to four, with the time of all and the steps of the longest.", "run_times": ["rough r²SCAN relaxations of a search, in our DFT code, 6 runs (149 atoms): 92 to 537 s each on 4 vCPUs (AMD EPYC, Intel Xeon).", "rough r²SCAN bands, with their saddles and descents, in our DFT code, 21 runs (149 atoms): 173 to 2,184 s each on 8 vCPUs (AMD EPYC, Intel Xeon).", "rough r²SCAN bands, with their saddles and descents, in our DFT code, 15 runs (149 atoms): 158 to 1,577 s each on 4 vCPUs (AMD EPYC, Intel Xeon).", "r²SCAN saddle search and single point, in our DFT code, 5 runs (149 atoms): 167 to 521 s each on 8 vCPUs (AMD EPYC, Intel Xeon).", "single points in HSE06, DD-PBE0, HISS, with the search for lower states, in our DFT code, 6 runs (149 atoms): 36 to 55 s each on one H100.", "HSE06 saddle search and single point, in our DFT code, 3 runs (149 atoms): 23 to 27 s each on one H100.", "r²SCAN relaxation and single point, in our DFT code, 4 runs (149 atoms): 132 to 605 s each on 8 vCPUs (AMD EPYC, Intel Xeon).", "HSE06 relaxation and single point, in our DFT code, 3 runs (149 atoms): 20 to 25 s each on one H100.", "the whole cell's rough r²SCAN force constants, by finite differences, in our DFT code, 6 runs (149 atoms): 140 to 176 s each on one H100.", "single points in HSE06, DD-PBE0, HISS, with the search for lower states, in our DFT code, 2 runs (149 atoms): 1,361 to 1,898 s each on 16 vCPUs (AMD EPYC, Intel Xeon).", "HSE06 relaxation and single point, in our DFT code (149 atoms): 833 s on 16 vCPUs (Intel Xeon).", "HSE06 saddle search and single point, in our DFT code (149 atoms): 611 s on 16 vCPUs (AMD EPYC)."]}